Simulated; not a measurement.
{"material": "amorphous Si₅₇Al₂₃Mg₂₀ oxide", "family": "silicate, aluminate and oxynitride glasses", "design": {"Al": 23, "Mg": 20, "Sr": 0, "La": 0, "Y": 0, "Sc": 0, "Ta": 0, "Ti": 0, "nitrogen": 0}, "nominal_atomic_percent": {"Si": 21.23, "Al": 8.57, "Mg": 7.45, "O": 62.76}, "method": "One small cell of this glass, which a learned potential quenched from the melt. r²SCAN in the DFT code relaxed the atoms without spin, in a cell whose volume the potential had set, and HSE06 was run on the result. A gap lies between a cell's highest filled and lowest empty levels at Γ, so tail and defect states count. The formation energy is from the elements' crystals and O₂ and N₂ molecules, with no correction. The quench is many orders of magnitude faster than any real melt's, and the glass has no hydrogen or pores, so a deposited film may be denser or lighter. This composition may crystallise or unmix when it is really melted.", "check_against_measurements": "None of these values has been checked against measurements.", "atoms_in_the_cell": {"Al": 6, "Mg": 6, "O": 49, "Si": 17}, "shows_crystalline_order": false, "formation_energy_ev_per_atom": -2.943, "r2scan_gap_ev": 4.542, "hse06_gap_ev": 5.658, "relaxation": {"converged": true, "steps": 5, "energy_change_ev": -0.06, "largest_force_left_ev_per_angstrom": 0.028}, "structure_from_the_learned_potential": {"cubic_cell_side_angstrom": 10.169, "positions_angstrom": {"Al": [[8.669, 1.567, 1.649], [4.113, 8.591, 6.73], [8.383, 7.118, 1.247], [8.44, 3.996, 7.386], [2.915, 0.945, 4.89], [5.355, 0.039, 4.625]], "Mg": [[1.684, 6.745, 0.912], [3.622, 9.423, 9.464], [5.407, 3.115, 8.295], [5.331, 5.564, 7.985], [0.912, 4.888, 7.952], [0.494, 3.105, 4.98]], "O": [[7.028, 7.139, 2.299], [10.031, 7.27, 1.947], [4.803, 2.652, 1.349], [3.007, 8.343, 1.109], [8.0, 0.01, 8.658], [0.597, 4.892, 0.867], [6.146, 8.737, 4.994], [9.421, 1.159, 3.141], [5.26, 9.448, 8.208], [8.822, 0.311, 5.526], [1.642, 3.956, 6.392], [0.247, 8.963, 3.976], [5.849, 1.494, 9.393], [9.463, 5.286, 6.764], [8.396, 5.715, 0.228], [4.565, 0.093, 0.992], [7.985, 7.41, 6.339], [3.387, 5.205, 4.8], [1.154, 1.041, 4.948], [4.076, 0.069, 5.918], [4.183, 4.141, 7.128], [0.231, 8.942, 8.847], [6.676, 1.341, 7.036], [8.745, 3.193, 1.122], [7.029, 1.036, 1.502], [4.892, 4.58, 9.735], [9.558, 3.864, 8.842], [1.111, 3.712, 3.267], [5.385, 7.185, 6.887], [1.894, 6.906, 3.335], [6.552, 1.312, 4.539], [0.505, 7.559, 6.703], [8.348, 8.587, 0.386], [4.455, 7.041, 3.205], [5.566, 4.937, 2.23], [1.449, 2.584, 0.824], [9.835, 0.648, 0.392], [1.905, 0.331, 1.933], [2.232, 0.588, 9.481], [6.42, 6.098, 4.613], [8.599, 2.825, 5.989], [1.378, 6.528, 9.009], [3.867, 0.017, 3.472], [3.016, 4.644, 1.493], [9.686, 6.533, 4.494], [3.425, 2.581, 5.035], [6.832, 4.326, 7.789], [2.766, 8.472, 7.946], [3.212, 7.796, 5.426]], "Si": [[1.557, 3.878, 1.775], [9.287, 4.395, 0.23], [9.145, 9.553, 9.623], [4.594, 4.267, 1.113], [3.2, 3.959, 5.851], [6.498, 7.339, 5.678], [1.364, 1.021, 0.537], [6.456, 0.352, 8.314], [7.669, 1.474, 5.699], [5.615, 1.36, 0.881], [9.976, 0.284, 4.356], [9.423, 6.73, 6.077], [5.905, 6.301, 3.049], [1.249, 7.886, 8.12], [3.325, 9.689, 1.962], [3.253, 6.72, 4.268], [0.356, 7.449, 3.465]]}}, "structure_relaxed_by_dft": {"cubic_cell_side_angstrom": 10.169, "positions_angstrom": {"Al": [[8.68, 1.582, 1.659], [4.106, 8.587, 6.715], [8.359, 7.111, 1.25], [8.433, 4.0, 7.378], [2.909, 0.95, 4.89], [5.366, 0.039, 4.637]], "Mg": [[1.672, 6.75, 0.927], [3.635, 9.435, 9.455], [5.397, 3.094, 8.26], [5.325, 5.54, 7.995], [0.928, 4.862, 7.946], [0.483, 3.115, 4.968]], "O": [[7.022, 7.142, 2.329], [10.018, 7.279, 1.942], [4.82, 2.65, 1.341], [3.01, 8.362, 1.082], [8.029, 0.04, 8.676], [0.59, 4.909, 0.878], [6.122, 8.726, 5.023], [9.419, 1.2, 3.165], [5.29, 9.445, 8.212], [8.819, 0.289, 5.517], [1.64, 3.93, 6.377], [0.273, 8.981, 3.95], [5.857, 1.499, 9.382], [9.468, 5.278, 6.747], [8.384, 5.716, 0.226], [4.59, 0.095, 0.985], [7.96, 7.382, 6.363], [3.371, 5.222, 4.817], [1.146, 1.055, 4.955], [4.081, 0.091, 5.931], [4.171, 4.115, 7.111], [0.252, 8.918, 8.898], [6.684, 1.318, 7.024], [8.736, 3.199, 1.116], [7.047, 1.022, 1.493], [4.871, 4.585, 9.736], [9.557, 3.882, 8.838], [1.084, 3.713, 3.26], [5.35, 7.158, 6.89], [1.886, 6.903, 3.318], [6.565, 1.31, 4.531], [0.489, 7.567, 6.72], [8.319, 8.589, 0.388], [4.45, 7.043, 3.211], [5.572, 4.947, 2.215], [1.429, 2.594, 0.808], [9.853, 0.635, 0.425], [1.949, 0.37, 1.935], [2.257, 0.608, 9.476], [6.399, 6.087, 4.626], [8.607, 2.811, 5.986], [1.398, 6.52, 9.001], [3.886, 10.16, 3.473], [3.016, 4.621, 1.512], [9.67, 6.57, 4.497], [3.424, 2.583, 4.996], [6.827, 4.301, 7.784], [2.769, 8.469, 7.948], [3.189, 7.817, 5.409]], "Si": [[1.545, 3.884, 1.778], [9.284, 4.401, 0.224], [9.15, 9.553, 9.652], [4.594, 4.263, 1.116], [3.194, 3.949, 5.834], [6.476, 7.317, 5.697], [1.389, 1.025, 0.534], [6.483, 0.353, 8.315], [7.68, 1.464, 5.692], [5.637, 1.36, 0.868], [9.982, 0.293, 4.361], [9.413, 6.736, 6.085], [5.896, 6.295, 3.062], [1.252, 7.882, 8.128], [3.348, 9.697, 1.952], [3.241, 6.728, 4.264], [0.356, 7.453, 3.455]]}}, "run_times": ["a learned potential's quench at 7 K/ps in LAMMPS, 4 melts to a run, 4 runs (400 atoms): 3,357 to 4,149 s each on 4 vCPUs (AMD EPYC).", "a learned potential's quench of 6 small cells in LAMMPS (78 atoms): 298 s on 4 vCPUs (AMD EPYC).", "r²SCAN relaxation, 6 runs (78 to 83 atoms): 23 to 121 s each on 16 vCPUs (AMD EPYC, Intel Xeon).", "r²SCAN single point, 6 runs (78 to 83 atoms): 8 to 11 s each on 16 vCPUs (AMD EPYC, Intel Xeon).", "HSE06 single point, 6 runs (78 to 83 atoms): 14 to 24 s each on 16 vCPUs (AMD EPYC)."]}